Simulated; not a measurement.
{"property": "segregation of a dopant, solute or vacancy to a planar fault", "host": "Mo", "host_structure": "bcc", "fault": "coherent twin boundary on (1 1 2)", "guest": "interstitial B", "series": ["Interstitials at the coherent twin boundary on (1 1 2) in bcc Mo"], "definition": "A segregation energy is that of the cell with the guest at a site, less that with it at the reference, 9.0 Å from the fault's middle. A negative one means that the fault binds the guest. The crystal is mirrored across the boundary.", "method": "r²SCAN, with plane waves and PAW, in a fixed periodic cell of 168 sites, in which the faults lie 18 Å apart and the guest 8.9 Å from its images. The learned potential PET-MAD, which knows no charge, relaxed 20 starts, in the empty spheres near the fault and far from it. r²SCAN relaxed every atom from 5 starts, among them the potential's lowest forms, keeping each start's symmetry, with each grain's centre held sideways. The plane waves faded out smoothly about a cutoff of 450 eV, with Gaussian smearing of 0.2 eV, and energies are taken to zero width. It was relaxed on 4×4×1 k-points, and its energy is on 7×7×2. The DFT code's search for lower electronic states ran on each final structure, on the coarser mesh, and included magnetic ones. PBEsol and RPBE repeated the main sites as single points on r²SCAN's structures, at 300 and 300 eV. The structures were scaled by 0.993 for PBEsol and 1.008 for RPBE, which brings the pure host to that functional's own volume. There is no spin–orbit coupling, and no vibration or temperature. Neighbours are listed out to 3.33 Å, or to 1.22 times the nearest one's distance if that is more.", "known_errors": "These segregation energies haven't been checked against measurements. Wider or longer cells, or denser k-meshes, moved the energies of ten substitutional solutes in nonmagnetic elemental metals by 0.005 eV (5%) on average, and at most by 0.02. Larger cells weren't tried in compounds. A search with three times the starts and no symmetry changed one of 13 cases drawn at random, none of them an interstitial, by over 0.01 eV. That was Ni in TiN, by 0.06, which can leave its site in several directions. A metal's expansion is an estimate, corrected by the finer mesh's stress and a guessed stiffness, and can differ by 0.05 Å from its relaxed structure's.", "doubts": ["This cell is narrow for an interstitial's strain in a bcc metal, and no wider one was tried.", "Some of these results are doubtful; see the notes after them."], "segregation_energy_on_the_lowest_site_found_in_the_fault's_own_layers_eV": {"r2SCAN": -1.294, "PBEsol": -1.27, "RPBE": -1.186}, "agreement": "The methods agree on the sign. They span 0.108, or 9% of their mean size.", "sites": [{"height_ang": 0.0, "segregation_energy_eV": {"r2SCAN": -1.294, "PBEsol": -1.27, "RPBE": -1.186}, "r2SCAN": {"neighbours_ang": "2 Mo at 2.085, 2 Mo at 2.091, 2 Mo at 2.227, 2 Mo at 3.272", "bader_charge_e": -1.12, "segregation_on_the_coarser_mesh_eV": -1.265}}, {"height_ang": -1.28, "segregation_energy_eV": {"r2SCAN": -0.716}, "r2SCAN": {"neighbours_ang": "1 Mo at 1.995, 1 Mo at 2.013, 3 Mo at 2.202, 1 Mo at 2.211", "bader_charge_e": -1.1, "segregation_on_the_coarser_mesh_eV": -0.678}}, {"height_ang": -1.89, "segregation_energy_eV": {"r2SCAN": -0.549}, "r2SCAN": {"neighbours_ang": "1 Mo at 2.004, 1 Mo at 2.031, 1 Mo at 2.178, 1 Mo at 2.210, 1 Mo at 2.215, 1 Mo at 2.223", "bader_charge_e": -1.1, "segregation_on_the_coarser_mesh_eV": -0.501}}, {"height_ang": -3.87, "segregation_energy_eV": {"r2SCAN": -0.153}, "r2SCAN": {"neighbours_ang": "2 Mo at 1.998, 2 Mo at 2.197, 2 Mo at 2.203", "bader_charge_e": -1.11, "segregation_on_the_coarser_mesh_eV": -0.136}}, {"height_ang": 9.04, "role": "the reference", "stands_at_eV": 0.0, "r2SCAN": {"neighbours_ang": "2 Mo at 1.991, 4 Mo at 2.202", "bader_charge_e": -1.11}}], "relaxation_volume_at_the_reference_from_the_cell's_pressure_r2SCAN_ang3": 9.7, "clean_fault_r2SCAN": {"energy_mJ_per_m2": 637, "expansion_along_the_normal_ang": 0.07, "volume_for_each_site_ang3": 15.7}, "perfect_crystal_r2SCAN": {"space_group": "Im-3m (229)", "unstrained_cell_to_which_the_indices_refer": {"a_ang": 3.151, "b_ang": 3.151, "c_ang": 3.151, "alpha": 90.0, "beta": 90.0, "gamma": 90.0}, "bulk_modulus_at_fixed_shape_and_sites_GPa": 272}, "structures_r2SCAN": {"about": "The atoms are those nearest the guest, in Å from it, with z along the fault's normal.", "cell_ang": [[0.0, -8.912, 0.0], [8.186, 4.456, 0.0], [0.0, 0.0, 36.151]], "at_a_height_of_0.0_ang": ["B 0.000 0.000 0.000", "Mo 1.483 0.000 -1.466", "Mo 1.483 0.000 1.466", "Mo -1.464 0.000 -1.493", "Mo -1.464 0.000 1.493", "Mo -0.325 -2.203 0.000", "Mo -0.325 2.203 0.000", "Mo 2.389 -2.236 0.000", "Mo 2.389 2.236 0.000", "Mo 0.520 -2.228 -2.641", "Mo 0.520 -2.228 2.641", "Mo 0.520 2.228 -2.641", "Mo 0.520 2.228 2.641", "Mo -3.111 2.215 0.000", "Mo -3.111 -2.215 0.000", "Mo -0.393 0.000 -3.937", "Mo -0.393 0.000 3.937", "Mo -2.215 2.242 -2.640", "Mo -2.215 2.242 2.640", "Mo -2.215 -2.242 -2.640", "Mo -2.215 -2.242 2.640", "Mo 2.349 0.000 -3.958", "Mo 2.349 0.000 3.958", "Mo 3.257 -2.230 -2.630", "Mo 3.257 -2.230 2.630", "Mo 3.257 2.230 -2.630", "Mo 3.257 2.230 2.630", "Mo -1.305 -4.456 -1.359", "Mo -1.305 -4.456 1.359", "Mo 1.412 4.456 -1.363"], "at_the_reference": ["B 0.000 0.000 0.000", "Mo -1.158 0.000 -1.619", "Mo 1.158 0.000 1.619", "Mo -1.791 0.000 1.279", "Mo 1.791 0.000 -1.279", "Mo 0.000 -2.202 0.000", "Mo 0.000 2.202 0.000", "Mo 2.734 -2.223 0.024", "Mo -2.734 2.223 -0.024", "Mo 2.734 2.223 0.024", "Mo -2.734 -2.223 -0.024", "Mo -0.862 -2.226 2.600", "Mo 0.862 -2.226 -2.600", "Mo -0.862 2.226 2.600", "Mo 0.862 2.226 -2.600", "Mo -0.023 0.000 -3.953", "Mo 0.023 0.000 3.953", "Mo -1.882 -2.274 -2.630", "Mo 1.882 -2.274 2.630", "Mo 3.734 0.000 1.302", "Mo -1.882 2.274 -2.630", "Mo 1.882 2.274 2.630", "Mo -3.734 0.000 -1.302", "Mo 2.694 0.000 -3.888", "Mo -2.694 0.000 3.888", "Mo -0.928 -4.456 -1.299", "Mo 0.928 4.456 1.299", "Mo 2.817 0.000 3.953", "Mo -2.817 0.000 -3.953", "Mo 3.581 -2.221 -2.588"]}, "notes_on_the_results": {"doubts": ["Octahedral voids that are alike in the perfect crystal probably differ in this cell by their direction. For N and O in Mo, two such voids far from the twin differ by 0.04 eV in r²SCAN, which is 3% of the main value but can exceed a lesser site's whole energy."]}, "run_times": ["r²SCAN relaxation of the perfect crystal, in the DFT code (1 atoms): 13 s on 8 vCPUs (AMD EPYC).", "a search of a boundary's structures on the learned potential PET-MAD (28 atoms): 36 s on 16 vCPUs (Intel Xeon).", "r²SCAN relaxation of a fault, with single points of it and of the perfect crystal, in the DFT code, in which at least one calculation stopped for want of memory (28 atoms): 1,728 s on 16 vCPUs (AMD EPYC).", "a search of a guest's sites and forms on the learned potential PET-MAD (168 atoms): 58 s on 16 vCPUs (AMD EPYC).", "r²SCAN runs of the wide cell without a guest, in the DFT code, 2 runs (168 atoms): 227 to 1,948 s each on 16 vCPUs (AMD EPYC).", "r²SCAN relaxation and single point of a guest at one site, in the DFT code, 5 runs (169 atoms): 89 to 107 s each on one H100.", "PBEsol search for the perfect crystal's volume, in the DFT code (1 atoms): 5 s on 8 vCPUs (AMD EPYC).", "PBEsol single points on r²SCAN's structures, in the DFT code, 2 runs (169 atoms): 34 to 35 s each on one H100.", "RPBE search for the perfect crystal's volume, in the DFT code (1 atoms): 6 s on 8 vCPUs (AMD EPYC).", "RPBE single points on r²SCAN's structures, in the DFT code, 2 runs (169 atoms): 34 to 37 s each on one H100."]}